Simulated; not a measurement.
{"formula": "Ba3Po2Se", "space_group": "P-3m1", "property": "band gap", "method": {"name": "HSE06, without phonons or spin–orbit coupling, but for the values that name the coupling", "program": "dft", "known_error": "We have no test against measurement on compounds of Po or At, and in our tests on 56 of Tl, Pb or Bi, HSE06 without spin–orbit coupling missed the measured gap by 0.5 eV on average, and was usually too wide."}, "notes": ["The change that spin–orbit coupling makes to the gap is from HSE06 made self-consistent with it.", "In our tests on 16 gaps under 4 eV, HSE06 with the coupling was 0.2 eV narrower than measured on average, and it can be 1 eV narrower in an ionic crystal.", "The remaining notes are on the crystal's structure and ground state.", "Nearly all the compounds of Po from which the hull is built are copies of like elements' compounds, so a missing competing phase is likelier than usual."], "structure": {"cell": {"a": 4.916, "c": 12.101}, "sites": [["Ba", "1a", 0, 0, 0], ["Ba", "2d", "1/3", "2/3", 0.3506], ["Po", "2d", "1/3", "2/3", 0.8249], ["Se", "1b", 0, 0, 0.5]], "relaxed_in": "r²SCAN+rVV10", "starting_structure": "a guess, made by putting other elements into another crystal's structure, with its cell estimated from like compounds, by learned potentials and a fit to DFT's volumes"}, "values": {"band_gap_eV": 2.06, "gap_type": "indirect", "valence_top_at": "Γ", "conduction_bottom_at": "M", "least_direct_gap_eV": 2.5, "least_direct_gap_at": "M", "band_gap_with_spin_orbit_eV": 1.33, "least_direct_gap_with_spin_orbit_eV": 1.92}, "ground_state": {"method": "r²SCAN+rVV10", "program": "dft", "energy_above_hull_meV_per_atom": 19, "band_gap_eV": 1.7, "band_gap_with_spin_orbit_eV": 1.04, "magnetic_order": "none"}, "run_times": {"this_property": ["HSE06 single point with band energies (6 atoms, 50 k-points, bands at 2 k-points): 42 s on 16 vCPUs (Intel Xeon).", "HSE06 single point (6 atoms, 36 k-points): 15 s on 16 vCPUs (Intel Xeon).", "HSE06+SOC single point (6 atoms, 36 k-points): 99 s on 16 vCPUs (AMD EPYC).", "Together these used 42 vCPU-minutes."]}}